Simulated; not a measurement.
{"property": "segregation of a dopant, solute or vacancy to a planar fault", "host": "GaSb", "host_structure": "zinc-blende", "fault": "intrinsic stacking fault on (1 1 1)", "guest": "interstitial H, at a charge of +1", "series": ["Interstitials at the intrinsic stacking fault on (1 1 1) in zinc-blende GaSb"], "definition": "A segregation energy is that of the cell with the guest at a site, less that with it at the reference, 12.4 Å from the fault's middle. A negative one means that the fault binds the guest. The cell has a uniform background of opposite charge, and no free carriers. The record is for this charge alone, which needn't be the stable one. The fault is polar: in r²SCAN an electron's potential energy steps by −0.018 eV across it, as the height rises towards the cation face. So a positive guest lies 0.018 eV higher anywhere above the fault, until free carriers screen the step. Its energies are shifted to count from the crystal on the other side, with the repeated cell's own field taken out. Every method takes r²SCAN's step, so they agree more than they otherwise would.", "method": "r²SCAN, with plane waves and PAW, in a fixed periodic cell of 192 sites, in which the faults lie 28 Å apart and the guest 15.0 Å from its images. The learned potential PET-MAD, which knows no charge, relaxed 24 starts, in the empty spheres and bonds near the fault and far from it. r²SCAN relaxed every atom from 16 starts, among them the potential's lowest forms, shaken and without symmetry. The plane waves faded out smoothly about a cutoff of 510 eV, with Gaussian smearing of 0.01 eV, and energies are taken to zero width. The k-mesh was 2×2×1, shifted off Γ. The DFT code's search for lower electronic states ran on each final structure, and included magnetic ones. HSE06 and PBEsol repeated the main sites as single points on r²SCAN's structures, at 480 and 480 eV. The structures were scaled by 0.997 for PBEsol, which brings the pure host to that functional's own volume. There is no spin–orbit coupling, and no vibration or temperature. Neighbours are listed out to 3.24 Å, or to 1.22 times the nearest one's distance if that is more.", "known_errors": "No segregation energy has been checked against a measurement. Wider or longer cells moved ten guests' energies by 0.003 eV (3%) on average, and at most by 0.019. A search with about three times the starts, and harder shakes, changed one of 32 cases drawn at random by over 0.01 eV: an interstitial H, by 0.08. None of those guests had a lone pair.", "segregation_energy_on_the_lowest_site_found_in_the_fault's_own_layers_eV": {"r2SCAN": -0.04, "HSE06": -0.035, "PBEsol": -0.042}, "agreement": "The methods agree on the sign. They span 0.007, or 18% of their mean size.", "sites": [{"height_ang": 0.01, "segregation_energy_eV": {"r2SCAN": -0.017}, "r2SCAN": {"neighbours_ang": "1 Sb at 1.765, 1 Ga at 1.798", "bader_charge_e": -0.38, "gap_on_a_mesh_that_misses_the_band_edges_eV": 0.79}}, {"height_ang": -1.36, "segregation_energy_eV": {"r2SCAN": 0.493}, "r2SCAN": {"neighbours_ang": "1 Sb at 1.718, 1 Ga at 2.820, 2 Sb at 3.013, 1 Ga at 3.022, 1 Ga at 3.027", "bader_charge_e": -0.3, "gap_on_a_mesh_that_misses_the_band_edges_eV": 0.67}}, {"height_ang": 1.76, "segregation_energy_eV": {"r2SCAN": -0.031}, "r2SCAN": {"neighbours_ang": "1 Sb at 1.772, 1 Ga at 1.790", "bader_charge_e": -0.38, "gap_on_a_mesh_that_misses_the_band_edges_eV": 0.88}}, {"height_ang": -1.8, "segregation_energy_eV": {"r2SCAN": -0.04, "HSE06": -0.035, "PBEsol": -0.042}, "r2SCAN": {"neighbours_ang": "1 Sb at 1.769, 1 Ga at 1.795", "bader_charge_e": -0.38, "gap_on_a_mesh_that_misses_the_band_edges_eV": 0.93}}, {"height_ang": -3.56, "segregation_energy_eV": {"r2SCAN": -0.017}, "r2SCAN": {"neighbours_ang": "1 Sb at 1.770, 1 Ga at 1.785", "bader_charge_e": -0.39, "gap_on_a_mesh_that_misses_the_band_edges_eV": 0.83}}, {"height_ang": 3.57, "segregation_energy_eV": {"r2SCAN": 0.01}, "r2SCAN": {"neighbours_ang": "1 Sb at 1.763, 1 Ga at 1.797", "bader_charge_e": -0.38, "gap_on_a_mesh_that_misses_the_band_edges_eV": 0.82}}, {"height_ang": 5.3, "segregation_energy_eV": {"r2SCAN": 0.022}, "r2SCAN": {"neighbours_ang": "1 Sb at 1.768, 1 Ga at 1.787", "bader_charge_e": -0.38, "gap_on_a_mesh_that_misses_the_band_edges_eV": 0.84}}, {"height_ang": -5.35, "segregation_energy_eV": {"r2SCAN": 0.007}, "r2SCAN": {"neighbours_ang": "1 Sb at 1.766, 1 Ga at 1.787", "bader_charge_e": -0.38, "gap_on_a_mesh_that_misses_the_band_edges_eV": 0.88}}, {"height_ang": 11.95, "segregation_energy_eV": {"r2SCAN": 0.908}, "r2SCAN": {"neighbours_ang": "1 Ga at 1.610, 3 Ga at 2.712, 3 Sb at 3.065, 3 Sb at 3.143", "bader_charge_e": -0.44, "gap_on_a_mesh_that_misses_the_band_edges_eV": 0.01}}, {"height_ang": -12.43, "role": "the reference", "stands_at_eV": 0.0, "r2SCAN": {"neighbours_ang": "1 Sb at 1.768, 1 Ga at 1.787", "bader_charge_e": -0.38, "gap_on_a_mesh_that_misses_the_band_edges_eV": 0.82}}, {"height_ang": 13.05, "segregation_energy_eV": {"r2SCAN": 0.693}, "r2SCAN": {"neighbours_ang": "1 Sb at 1.713, 2 Ga at 2.879, 1 Ga at 2.896, 1 Sb at 2.958, 1 Sb at 2.964, 1 Sb at 2.979", "bader_charge_e": -0.29, "gap_on_a_mesh_that_misses_the_band_edges_eV": 0.52}}, {"height_ang": -14.17, "segregation_energy_eV": {"r2SCAN": 0.004}, "r2SCAN": {"neighbours_ang": "1 Sb at 1.767, 1 Ga at 1.786", "bader_charge_e": -0.38, "gap_on_a_mesh_that_misses_the_band_edges_eV": 0.79}}], "clean_fault_r2SCAN": {"energy_mJ_per_m2": 48.8, "expansion_along_the_normal_ang": 0.031, "volume_for_each_site_ang3": 28.86}, "perfect_crystal_r2SCAN": {"space_group": "F-43m (216)", "unstrained_cell_to_which_the_indices_refer": {"a_ang": 6.132, "b_ang": 6.132, "c_ang": 6.132, "alpha": 90.0, "beta": 90.0, "gamma": 90.0}, "bulk_modulus_at_fixed_shape_and_sites_GPa": 54, "unstrained_gap_eV": 0.42}, "structures_r2SCAN": {"about": "The atoms are those nearest the guest, in Å from it, with z along the fault's normal.", "cell_ang": [[13.009, -7.511, 0.0], [0.0, 15.021, 0.0], [0.0, 0.0, 28.356]], "at_a_height_of_-1.8_ang": ["H 0.000 0.000 0.000", "Sb -0.002 -0.004 1.769", "Ga -0.001 -0.003 -1.795", "Sb 2.231 1.286 -2.253", "Sb -2.235 1.286 -2.252", "Sb -0.002 -2.582 -2.253", "Ga 2.262 1.304 2.310", "Ga -2.268 1.304 2.309", "Ga -0.003 -2.620 2.309", "Ga 2.161 3.778 -1.315", "Ga -2.163 3.778 -1.315", "Ga 4.355 -0.022 -1.315", "Ga -4.357 -0.022 -1.315", "Ga 2.193 -3.766 -1.315", "Ga -2.195 -3.766 -1.315", "Sb 2.164 3.771 1.355", "Sb 4.350 -0.014 1.355", "Sb -2.169 3.771 1.355", "Sb 2.183 -3.767 1.355", "Sb -4.354 -0.014 1.355", "Sb -2.188 -3.767 1.355"], "at_the_reference": ["H 0.000 0.000 0.000", "Sb 0.001 0.005 1.768", "Ga 0.003 0.001 -1.787", "Sb -2.230 1.290 -2.242", "Sb 0.002 -2.577 -2.243", "Sb 2.234 1.290 -2.243", "Ga -2.261 -1.303 2.305", "Ga 2.265 -1.302 2.304", "Ga 0.003 2.619 2.305", "Ga -2.194 -3.757 -1.306", "Ga -4.352 -0.020 -1.306", "Ga 2.198 -3.758 -1.306", "Ga -2.156 3.783 -1.306", "Ga 2.159 3.783 -1.306", "Ga 4.356 -0.020 -1.306", "Sb -2.163 -3.768 1.350", "Sb 2.169 -3.768 1.350", "Sb -4.347 0.013 1.350", "Sb 4.352 0.013 1.350", "Sb -2.181 3.766 1.350", "Sb 2.186 3.765 1.350"]}, "run_times": ["r²SCAN relaxation of the perfect crystal, in the DFT code (2 atoms): 9 s on 8 vCPUs (AMD EPYC).", "r²SCAN relaxation of a fault, with single points of it and of the perfect crystal, in the DFT code, 2 runs (16 to 28 atoms): 70 to 165 s each on 16 vCPUs (AMD EPYC).", "a search of a guest's sites and forms on the learned potential PET-MAD (192 atoms): 144 s on 16 vCPUs (Intel Xeon).", "r²SCAN runs of the wide cell without a guest, in the DFT code, 2 runs (192 atoms): 118 to 234 s each on 16 vCPUs (AMD EPYC, AMD EPYC 9755).", "r²SCAN relaxation and single point of a guest at one site, in the DFT code, 14 runs (193 atoms): 881 to 1,677 s each on 16 vCPUs (AMD EPYC, Intel Xeon).", "r²SCAN relaxation and single point of a guest at one site, in the DFT code, 2 runs (193 atoms): 793 to 1,417 s each on 32 vCPUs (Intel Xeon).", "HSE06 single points on r²SCAN's structures, in the DFT code (193 atoms): 96 s on one H100.", "PBEsol search for the perfect crystal's volume, in the DFT code (2 atoms): 5 s on 8 vCPUs (AMD EPYC).", "PBEsol single points on r²SCAN's structures, in the DFT code, 2 runs (193 atoms): 19 to 23 s each on one H100."]}